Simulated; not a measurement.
{"formula": "Ti5Ga2As2", "space_group": "Cmce", "property": "magnetic ground state among collinear orders", "method": {"name": "r²SCAN", "program": "dft", "known_error": "On metals with no moment on V to Ni or in an f shell in our tests, it told rightly whether a magnet has a net moment or is an antiferromagnet in 4 of 7, gave moments to 7 of 18 that have no magnetic order, and made weak magnets' moments several times too large. Its competing phases and elements may have used any of our builds. Put on one zero, their energies agreed within 0.13 meV per atom in nine of ten, but about one magnetic run in fifty ended in another state."}, "notes": ["The moments are spins alone, and a site's is that within a sphere whose radius is about 0.4 of its atom's shortest bond.", "A label such as Ti2 counts that element's sites, in the structure's order."], "caution": "Some of these results are doubtful; see the notes after them.", "values": {"magnetic_order": "antiferromagnetic", "kind_of_order_is_decided_in_this_method": false, "net_moment_μB_per_formula_unit": 0.0, "site_moments_μB": {"Ti2": [0.26, -0.26]}, "list_of_orders": [{"order": "the ground state's order (spins opposed in all of the Ti2–Ti2 pairs at 3.21 Å, all at 3.53 Å, none at 3.56 Å and all at 3.58 Å)", "energy_meV_per_magnetic_atom": -0.8}, {"order": "parallel spins", "energy_meV_per_magnetic_atom": 0}, {"order": "spins opposed in all of the Ti2–Ti2 pairs at 3.21 Å, all at 3.53 Å, all at 3.56 Å and none at 3.58 Å", "energy_meV_per_magnetic_atom": 1.1}, {"order": "spins opposed in half of the Ti2–Ti2 pairs at 3.21 Å, half at 3.53 Å, half at 3.56 Å and half at 3.58 Å (0.2 μB on only 3/4 of the Ti)", "energy_meV_per_magnetic_atom": 1.5}]}, "structure": {"cell": {"a": 12.805, "b": 6.817, "c": 6.752}, "sites": [["Ti", "4a", 0, 0, 0], ["Ti", "16g", 0.1381, 0.1674, 0.3322], ["Ga", "8f", 0, 0.1319, 0.6298], ["As", "8d", 0.2022, 0, 0]], "relaxed_in": "r²SCAN", "starting_structure": "a guess, made by putting other elements into a known structure and scaling its cell"}, "ground_state": {"method": "r²SCAN", "program": "dft", "energy_above_hull_meV_per_atom": 8}, "notes_on_the_results": {"notes": ["By their coarse meshes of k-points, the list's energies can be several meV off.", "The magnetic order is undecided, since the lowest states are too close to rank with confidence. One of them has a net moment of 1.3 μB per formula unit, and the values are for another. Spins are parallel out to 3.07 Å, and opposed in all of the Ti2–Ti2 pairs at 3.22 Å and in all at 3.54 Å. DFT often gives a metal weak moments that the real one lacks, so this one's may not be real.", "This is the lowest state found from 39 collinear starts. The list's distances and energies, per magnetic atom, are from rougher runs with fewer k-points, on the structure relaxed from parallel spins. With the two compared states relaxed and with the full k-points, this state lies 0.4 meV per magnetic atom below parallel spins. The list leaves out further states, from +2.9 up. The atoms that count as magnetic here are 4/5 of the Ti."]}}